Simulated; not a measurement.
{"material": "Fm-3m Pb(100) on P6₃/mmc BN(0001)", "family": "metals on semiconductors and insulators", "design": {"substrate": "BN", "film": "Pb", "fit": 1}, "method": "One abrupt interface between two stoichiometric slabs in vacuum, at 0 K, with the film strained to the substrate. Indices are on the axes of each space group's standard setting. Each crystal was relaxed beforehand in r²SCAN+rVV10 in VASP. The learned potential PET-MAD ranked its faces and endings, and with D3 chose the arrangement, and but for magnetic metals and some other magnets set the film's thinning and inner displacements and each slab's far face, which DFT holds as they are. r²SCAN+rVV10 in our DFT code (PAW, 480 eV, dipole correction) relaxed up to 6 Å on each side of the interface, and the same atoms of each slab alone, for up to three pairs of endings. The values are those of the pair with the highest work of separation less the cost of its two cuts, which is the potential's less what the bare slabs gain in DFT. Band edges are those of the unstrained bulk crystals in HSE06, plus any spin–orbit shift from r²SCAN in VASP, lined up by the atoms' potentials in each slab's middle, and followed to the interface along any field there.", "check_against_measurements": {"summary": "The barriers were compared with published measurements on 249 pairs, whatever face was measured and with a pair's two barriers related by its measured gap, and were 0.45 eV off for electrons and 0.53 for holes (root mean square), with the largest misses on wide gaps. Their differences between two substrates under one metal beat predicting none, though for electrons only narrowly without the gaps of over 5 eV, but those between two metals on one substrate didn't: they were 0.44 eV off against 0.38, though 70% of those measured at 0.2 eV or more had the right sign. The works were compared with those of 62 pairs, mostly from liquid drops on ceramics or glass and then raised by 28% (the median by which the solid metals' calculated surface energies exceed their liquids' measured surface tensions), and were 0.76 J/m² too high on average, most of all on nitrides, SiC and diamond, and their differences were worse than predicting none (1.04 against 0.54 J/m²). The dipole is unchecked. Where two metals' barriers were calculated to differ by 0.65 eV or more, the measured difference was typically a third of that, so a ranking of metals is the calculation's, and may not hold in real contacts. The 25 electron barriers that were calculated at 0.6 eV or less, with 1.5 eV or more for holes, were 0.5 eV too low on average. About a fifth of the library was added after this comparison: most of its magnets, ordered alloys and semimetals, every crystal of over 24 atoms, and those with Pr, Nd or a noble gas. Eleven electron barriers with those metals, seven of them Cr's, were then 0.77 eV off, or 0.43 without Cr on BN, which was 2.2 eV too low. Three more were stopped unfinished.", "properties": {"electron barrier": {"bar": "missed, with an error in a change of substrate of 0.63 eV, against a bar of 0.40 and 1.31 for predicting no change", "least_change_taken_as_resolved": "0.65 eV"}, "hole barrier": {"bar": "missed, with an error in a change of substrate of 0.80 eV, against a bar of 0.40 and 1.71 for predicting no change", "least_change_taken_as_resolved": "0.8 eV"}}, "failed": {"a barrier's change between two metals on one substrate": "an error of 0.44 eV, against a bar of 0.40 and 0.38 for predicting no change", "work of separation": "an error in a change of 1.04 J/m², against a bar of 0.45 and 0.54 for predicting no change"}}, "known_limit": "Against measurements of liquid metals on crystals with a gap, this method's works of separation did worse than predicting no change. They are those of ideal, clean faces, and can be many times the measured ones, above all on diamond, SiC and nitrides.", "warnings": ["Nothing tests how far the two crystals would react in time, or whether this interface could be grown. Other faces, endings or oxygen contents can give very different values."], "substrate": {"formula": "BN", "space_group": "P6_3/mmc", "lattice_lengths_A": [2.502, 2.502, 6.471], "face": "(0001)", "cells_in_the_ending": 1, "outer_planes_before_relaxing": "BN, BN at 3.2 Å", "on_the_relaxed_bare_face": "each element's outermost atom lies at a depth of 0.0 Å for B and 0.0 Å for N", "hse06_gap_eV": 5.52, "r2scan_rvv10_gap_without_spin_orbit_coupling_eV": 4.72, "spin_orbit_coupling_included": false, "bare_ionisation_energy_eV": 6.59, "bare_electron_affinity_eV": 1.07}, "film": {"formula": "Pb", "space_group": "Fm-3m", "lattice_lengths_A": [4.963, 4.963, 4.963], "face": "(100)", "cells_in_the_ending": 1, "outer_planes_before_relaxing": "Pb, Pb at 2.5 Å", "note": "The lattice lengths are the unstrained crystal's, and the bare levels the strained film's.", "bare_work_function_eV": 3.85}, "fit": "7 cells of Pb(100) on 16 of BN(0001), with [001] along [11-20], in 86.8 Å² and 227 atoms; the film is strained by +0.9% and −0.2% in the plane and −0.5% along its normal", "values": {"electron_barrier_eV": 2.35, "hole_barrier_eV": 3.17, "work_of_separation_J_per_m2": 0.32, "shortest_distance_across_A": 3.65, "interface_dipole_eV": 0.44}, "standard_errors": {}, "definitions": {"electron_barrier_eV": "The substrate's conduction edge less the Fermi level.", "hole_barrier_eV": "The Fermi level less the substrate's valence edge.", "work_of_separation_J_per_m2": "The energy to part the interface into two relaxed slabs, with the film still strained.", "shortest_distance_across_A": "The shortest distance between an atom of the substrate and one of the film.", "interface_dipole_eV": "How far joining raises the film's levels against the substrate's, from where a common vacuum level puts them."}, "search": ["the learned potential PET-MAD, with D3's dispersion, relaxed 32 placings, and has a work of separation of 0.26 J/m² for this one", "BN ends, before relaxing and in one cell of its face, in BN, BN at 3.2 Å"], "other_endings": [], "bonding": "shortest distance across 3.65 Å (Pb–B, the film's atom first); contacts within 1.17 times their covalent radii and 0.7 Å of both atoms' shortest: none", "structure": {"cell_A": [[-5.005, 0.0, 0.0], [-2.502, -17.336, 0.0], [0.0, 0.0, 43.2]], "symbols": "B N B N B N B N B N B N B N B N B N B N B N B N B N B N B N B N B N B N B N B N B N B N B N B N B N B N B N B N B N B N B N B N B N B N B N B N B N B N B N B N B N B N B N B N B N B N B N B N B N B N B N B N B N B N B N B N B N B N B N B N B N B N B N B N B N B N B N B N B N B N B N B N B N B N B N B N B N B N B N B N B N B N B N B N B N B N B N B N B N B N B N B N B N B N B N B N Pb Pb Pb Pb Pb Pb Pb Pb Pb Pb Pb Pb Pb Pb Pb Pb Pb Pb Pb Pb Pb Pb Pb Pb Pb Pb Pb Pb Pb Pb Pb Pb Pb Pb Pb", "substrate_atoms": 192, "positions_from_the_learned_potential_A": [[-6.24, -13.72, 6.57], [-4.99, -14.45, 6.57], [-5.01, -14.46, 9.9], [-6.27, -13.73, 9.9], [-6.26, -13.72, 13.26], [-5.0, -14.45, 13.26], [-5.0, -14.45, 16.5], [-6.26, -13.72, 16.5], [-6.25, -13.72, 19.85], [-5.0, -14.44, 19.86], [-5.02, -14.44, 23.22], [-6.27, -13.72, 23.22], [-3.74, -13.72, 6.57], [-2.49, -14.45, 6.57], [-2.51, -14.46, 9.9], [-3.76, -13.73, 9.9], [-3.75, -13.72, 13.26], [-2.5, -14.45, 13.26], [-2.5, -14.45, 16.5], [-3.75, -13.72, 16.5], [-3.75, -13.72, 19.85], [-2.5, -14.44, 19.86], [-2.52, -14.44, 23.21], [-3.77, -13.72, 23.21], [-4.99, -11.56, 6.57], [-3.74, -12.28, 6.57], [-3.76, -12.29, 9.9], [-5.01, -11.57, 9.9], [-5.0, -11.56, 13.26], [-3.75, -12.28, 13.26], [-3.75, -12.28, 16.5], [-5.0, -11.56, 16.5], [-5.0, -11.55, 19.86], [-3.75, -12.28, 19.86], [-3.76, -12.28, 23.22], [-5.02, -11.55, 23.22], [-6.24, -9.39, 6.57], [-4.99, -10.11, 6.57], [-5.01, -10.12, 9.9], [-6.27, -9.4, 9.9], [-6.26, -9.39, 13.26], [-5.0, -10.11, 13.26], [-5.0, -10.11, 16.5], [-6.26, -9.39, 16.5], [-6.25, -9.39, 19.86], [-5.0, -10.11, 19.86], [-5.01, -10.11, 23.22], [-6.27, -9.39, 23.21], [-2.49, -11.56, 6.57], [-6.24, -12.28, 6.57], [-6.27, -12.29, 9.9], [-2.51, -11.57, 9.9], [-2.5, -11.56, 13.26], [-6.26, -12.28, 13.26], [-6.26, -12.28, 16.5], [-2.5, -11.56, 16.5], [-2.5, -11.55, 19.86], [-6.25, -12.28, 19.86], [-6.27, -12.27, 23.22], [-2.51, -11.55, 23.22], [-3.74, -9.39, 6.57], [-2.49, -10.11, 6.57], [-2.51, -10.12, 9.9], [-3.76, -9.4, 9.9], [-3.75, -9.39, 13.26], [-2.5, -10.11, 13.26], [-2.5, -10.11, 16.5], [-3.75, -9.39, 16.5], [-3.75, -9.39, 19.86], [-2.5, -10.11, 19.86], [-2.51, -10.11, 23.22], [-3.76, -9.38, 23.21], [-4.99, -7.22, 6.57], [-3.74, -7.95, 6.57], [-3.76, -7.96, 9.9], [-5.01, -7.23, 9.9], [-5.0, -7.22, 13.26], [-3.75, -7.95, 13.26], [-3.75, -7.95, 16.5], [-5.0, -7.22, 16.5], [-5.0, -7.22, 19.86], [-3.75, -7.94, 19.86], [-3.76, -7.94, 23.21], [-5.01, -7.22, 23.21], [-2.49, -7.22, 6.57], [-1.23, -7.95, 6.57], [-1.26, -7.96, 9.9], [-2.51, -7.23, 9.9], [-2.5, -7.22, 13.26], [-1.25, -7.95, 13.26], [-1.25, -7.95, 16.5], [-2.5, -7.22, 16.5], [-2.5, -7.22, 19.86], [-1.25, -7.94, 19.86], [-1.26, -7.94, 23.21], [-2.51, -7.22, 23.21], [-3.74, -5.06, 6.57], [-2.49, -5.78, 6.57], [-2.51, -5.79, 9.9], [-3.76, -5.07, 9.9], [-3.75, -5.06, 13.26], [-2.5, -5.78, 13.26], [-2.5, -5.78, 16.5], [-3.75, -5.06, 16.5], [-3.75, -5.05, 19.86], [-2.5, -5.77, 19.86], [-2.51, -5.77, 23.21], [-3.76, -5.05, 23.21], [-4.99, -2.89, 6.57], [-3.74, -3.61, 6.57], [-3.76, -3.62, 9.9], [-5.01, -2.9, 9.9], [-5.0, -2.89, 13.26], [-3.75, -3.61, 13.26], [-3.75, -3.61, 16.5], [-5.0, -2.89, 16.5], [-5.0, -2.88, 19.85], [-3.75, -3.61, 19.86], [-3.77, -3.61, 23.2], [-5.02, -2.88, 23.2], [-1.23, -5.06, 6.57], [-4.99, -5.78, 6.57], [-5.01, -5.79, 9.9], [-1.26, -5.07, 9.9], [-1.25, -5.06, 13.26], [-5.0, -5.78, 13.26], [-5.0, -5.78, 16.5], [-1.25, -5.06, 16.5], [-1.25, -5.05, 19.86], [-5.0, -5.77, 19.86], [-5.01, -5.77, 23.21], [-1.26, -5.05, 23.21], [-2.49, -2.89, 6.57], [-1.23, -3.61, 6.57], [-1.26, -3.62, 9.9], [-2.51, -2.9, 9.9], [-2.5, -2.89, 13.26], [-1.25, -3.61, 13.26], [-1.25, -3.61, 16.5], [-2.5, -2.89, 16.5], [-2.5, -2.88, 19.85], [-1.25, -3.61, 19.86], [-1.26, -3.61, 23.2], [-2.51, -2.88, 23.2], [-3.74, -0.72, 6.57], [-2.49, -1.44, 6.57], [-2.51, -1.45, 9.9], [-3.76, -0.73, 9.9], [-3.75, -0.72, 13.26], [-2.5, -1.44, 13.26], [-2.5, -1.44, 16.5], [-3.75, -0.72, 16.5], [-3.75, -0.72, 19.85], [-2.5, -1.44, 19.86], [-2.52, -1.44, 23.2], [-3.77, -0.72, 23.2], [-1.23, -0.72, 6.57], [-4.99, -1.44, 6.57], [-5.01, -1.45, 9.9], [-1.26, -0.73, 9.9], [-1.25, -0.72, 13.26], [-5.0, -1.44, 13.26], [-5.0, -1.44, 16.5], [-1.25, -0.72, 16.5], [-1.25, -0.72, 19.85], [-5.0, -1.44, 19.85], [-5.02, -1.44, 23.2], [-1.27, -0.72, 23.2], [-4.99, -15.89, 6.57], [-3.74, -16.61, 6.57], [-3.76, -16.62, 9.9], [-5.01, -15.9, 9.9], [-5.0, -15.89, 13.26], [-3.75, -16.61, 13.26], [-3.75, -16.61, 16.5], [-5.0, -15.89, 16.5], [-5.0, -15.89, 19.85], [-3.75, -16.61, 19.85], [-3.77, -16.61, 23.2], [-5.02, -15.88, 23.21], [-2.49, -15.89, 6.57], [-6.24, -16.61, 6.57], [-6.27, -16.62, 9.9], [-2.51, -15.9, 9.9], [-2.5, -15.89, 13.26], [-6.26, -16.61, 13.26], [-6.26, -16.61, 16.5], [-2.5, -15.89, 16.5], [-2.5, -15.89, 19.85], [-6.25, -16.61, 19.85], [-6.27, -16.61, 23.2], [-2.52, -15.89, 23.2], [-4.88, -11.25, 36.63], [-2.38, -11.24, 34.28], [-4.88, -11.24, 31.74], [-2.38, -11.24, 29.22], [-4.89, -11.24, 26.86], [-2.37, -13.72, 36.63], [-4.88, -13.72, 34.28], [-2.38, -13.72, 31.74], [-4.88, -13.72, 29.21], [-2.38, -13.69, 26.85], [-4.88, -1.34, 36.63], [-2.38, -1.34, 34.28], [-4.88, -1.34, 31.74], [-2.37, -1.33, 29.21], [-4.86, -1.34, 26.86], [-4.88, -16.2, 36.63], [-2.38, -16.2, 34.28], [-4.88, -16.2, 31.74], [-2.37, -16.19, 29.2], [-4.88, -16.19, 26.86], [-4.88, -6.29, 36.63], [-2.38, -6.29, 34.28], [-4.88, -6.29, 31.74], [-2.37, -6.28, 29.22], [-4.87, -6.3, 26.87], [-2.37, -3.82, 36.63], [-4.88, -3.81, 34.28], [-2.38, -3.81, 31.74], [-4.87, -3.81, 29.22], [-2.37, -3.81, 26.87], [-2.37, -8.77, 36.63], [-4.88, -8.77, 34.28], [-2.38, -8.77, 31.74], [-4.88, -8.76, 29.22], [-2.39, -8.75, 26.87]], "relaxed_positions_A": [[-6.24, -13.72, 6.57], [-4.99, -14.45, 6.57], [-5.01, -14.46, 9.9], [-6.27, -13.73, 9.9], [-6.26, -13.72, 13.26], [-5.0, -14.45, 13.26], [-5.0, -14.45, 16.5], [-6.26, -13.72, 16.5], [-6.26, -13.72, 19.84], [-5.01, -14.44, 19.84], [-5.01, -14.44, 23.17], [-6.27, -13.72, 23.17], [-3.74, -13.72, 6.57], [-2.49, -14.45, 6.57], [-2.51, -14.46, 9.9], [-3.76, -13.73, 9.9], [-3.75, -13.72, 13.26], [-2.5, -14.45, 13.26], [-2.5, -14.45, 16.5], [-3.75, -13.72, 16.5], [-3.76, -13.72, 19.84], [-2.5, -14.44, 19.84], [-2.51, -14.44, 23.17], [-3.76, -13.72, 23.17], [-4.99, -11.56, 6.57], [-3.74, -12.28, 6.57], [-3.76, -12.29, 9.9], [-5.01, -11.57, 9.9], [-5.0, -11.56, 13.26], [-3.75, -12.28, 13.26], [-3.75, -12.28, 16.5], [-5.0, -11.56, 16.5], [-5.01, -11.55, 19.84], [-3.76, -12.28, 19.84], [-3.76, -12.28, 23.17], [-5.01, -11.55, 23.17], [-6.24, -9.39, 6.57], [-4.99, -10.11, 6.57], [-5.01, -10.12, 9.9], [-6.27, -9.4, 9.9], [-6.26, -9.39, 13.26], [-5.0, -10.11, 13.26], [-5.0, -10.11, 16.5], [-6.26, -9.39, 16.5], [-6.26, -9.39, 19.84], [-5.01, -10.11, 19.84], [-5.01, -10.11, 23.17], [-6.27, -9.39, 23.17], [-2.49, -11.56, 6.57], [-6.24, -12.28, 6.57], [-6.27, -12.29, 9.9], [-2.51, -11.57, 9.9], [-2.5, -11.56, 13.26], [-6.26, -12.28, 13.26], [-6.26, -12.28, 16.5], [-2.5, -11.56, 16.5], [-2.5, -11.55, 19.84], [-6.26, -12.28, 19.84], [-6.27, -12.28, 23.17], [-2.51, -11.55, 23.18], [-3.74, -9.39, 6.57], [-2.49, -10.11, 6.57], [-2.51, -10.12, 9.9], [-3.76, -9.4, 9.9], [-3.75, -9.39, 13.26], [-2.5, -10.11, 13.26], [-2.5, -10.11, 16.5], [-3.75, -9.39, 16.5], [-3.76, -9.39, 19.84], [-2.5, -10.11, 19.84], [-2.51, -10.11, 23.17], [-3.76, -9.39, 23.17], [-4.99, -7.22, 6.57], [-3.74, -7.95, 6.57], [-3.76, -7.96, 9.9], [-5.01, -7.23, 9.9], [-5.0, -7.22, 13.26], [-3.75, -7.95, 13.26], [-3.75, -7.95, 16.5], [-5.0, -7.22, 16.5], [-5.01, -7.22, 19.84], [-3.76, -7.94, 19.84], [-3.76, -7.94, 23.17], [-5.01, -7.22, 23.16], [-2.49, -7.22, 6.57], [-1.23, -7.95, 6.57], [-1.26, -7.96, 9.9], [-2.51, -7.23, 9.9], [-2.5, -7.22, 13.26], [-1.25, -7.95, 13.26], [-1.25, -7.95, 16.5], [-2.5, -7.22, 16.5], [-2.5, -7.22, 19.84], [-1.25, -7.94, 19.84], [-1.26, -7.94, 23.17], [-2.51, -7.22, 23.17], [-3.74, -5.06, 6.57], [-2.49, -5.78, 6.57], [-2.51, -5.79, 9.9], [-3.76, -5.07, 9.9], [-3.75, -5.06, 13.26], [-2.5, -5.78, 13.26], [-2.5, -5.78, 16.5], [-3.75, -5.06, 16.5], [-3.76, -5.05, 19.84], [-2.51, -5.77, 19.84], [-2.51, -5.77, 23.17], [-3.76, -5.05, 23.16], [-4.99, -2.89, 6.57], [-3.74, -3.61, 6.57], [-3.76, -3.62, 9.9], [-5.01, -2.9, 9.9], [-5.0, -2.89, 13.26], [-3.75, -3.61, 13.26], [-3.75, -3.61, 16.5], [-5.0, -2.89, 16.5], [-5.01, -2.88, 19.84], [-3.76, -3.61, 19.84], [-3.76, -3.61, 23.17], [-5.01, -2.89, 23.16], [-1.23, -5.06, 6.57], [-4.99, -5.78, 6.57], [-5.01, -5.79, 9.9], [-1.26, -5.07, 9.9], [-1.25, -5.06, 13.26], [-5.0, -5.78, 13.26], [-5.0, -5.78, 16.5], [-1.25, -5.06, 16.5], [-1.25, -5.05, 19.84], [-5.01, -5.77, 19.84], [-5.01, -5.77, 23.16], [-1.26, -5.05, 23.16], [-2.49, -2.89, 6.57], [-1.23, -3.61, 6.57], [-1.26, -3.62, 9.9], [-2.51, -2.9, 9.9], [-2.5, -2.89, 13.26], [-1.25, -3.61, 13.26], [-1.25, -3.61, 16.5], [-2.5, -2.89, 16.5], [-2.5, -2.88, 19.84], [-1.25, -3.61, 19.84], [-1.26, -3.61, 23.17], [-2.51, -2.88, 23.16], [-3.74, -0.72, 6.57], [-2.49, -1.44, 6.57], [-2.51, -1.45, 9.9], [-3.76, -0.73, 9.9], [-3.75, -0.72, 13.26], [-2.5, -1.44, 13.26], [-2.5, -1.44, 16.5], [-3.75, -0.72, 16.5], [-3.76, -0.72, 19.84], [-2.5, -1.44, 19.84], [-2.51, -1.44, 23.17], [-3.76, -0.72, 23.16], [-1.23, -0.72, 6.57], [-4.99, -1.44, 6.57], [-5.01, -1.45, 9.9], [-1.26, -0.73, 9.9], [-1.25, -0.72, 13.26], [-5.0, -1.44, 13.26], [-5.0, -1.44, 16.5], [-1.25, -0.72, 16.5], [-1.25, -0.72, 19.84], [-5.01, -1.44, 19.84], [-5.01, -1.44, 23.17], [-1.26, -0.72, 23.16], [-4.99, -15.89, 6.57], [-3.74, -16.61, 6.57], [-3.76, -16.62, 9.9], [-5.01, -15.9, 9.9], [-5.0, -15.89, 13.26], [-3.75, -16.61, 13.26], [-3.75, -16.61, 16.5], [-5.0, -15.89, 16.5], [-5.01, -15.89, 19.84], [-3.76, -16.61, 19.84], [-3.76, -16.61, 23.17], [-5.01, -15.89, 23.17], [-2.49, -15.89, 6.57], [-6.24, -16.61, 6.57], [-6.27, -16.62, 9.9], [-2.51, -15.9, 9.9], [-2.5, -15.89, 13.26], [-6.26, -16.61, 13.26], [-6.26, -16.61, 16.5], [-2.5, -15.89, 16.5], [-2.51, -15.89, 19.84], [-6.26, -16.61, 19.84], [-6.27, -16.61, 23.17], [-2.51, -15.89, 23.17], [-4.88, -11.25, 36.5], [-2.38, -11.25, 34.16], [-4.88, -11.25, 31.62], [-2.38, -11.24, 29.12], [-4.88, -11.25, 26.82], [-2.37, -13.73, 36.5], [-4.88, -13.72, 34.16], [-2.38, -13.72, 31.62], [-4.88, -13.73, 29.12], [-2.38, -13.72, 26.81], [-4.88, -1.34, 36.5], [-2.38, -1.34, 34.16], [-4.88, -1.34, 31.62], [-2.37, -1.34, 29.12], [-4.88, -1.34, 26.82], [-4.88, -16.2, 36.5], [-2.38, -16.2, 34.16], [-4.88, -16.2, 31.62], [-2.38, -16.2, 29.12], [-4.88, -16.2, 26.82], [-4.88, -6.3, 36.5], [-2.38, -6.29, 34.16], [-4.88, -6.29, 31.62], [-2.38, -6.29, 29.12], [-4.88, -6.3, 26.82], [-2.37, -3.82, 36.5], [-4.88, -3.82, 34.16], [-2.38, -3.82, 31.62], [-4.88, -3.82, 29.12], [-2.38, -3.81, 26.82], [-2.37, -8.77, 36.5], [-4.88, -8.77, 34.16], [-2.38, -8.77, 31.62], [-4.88, -8.77, 29.12], [-2.38, -8.77, 26.82]], "largest_force_eV_per_A": 0.029}, "run_times": ["structure search with the learned potential PET-MAD and D3 (227 atoms): 922 s on 16 vCPUs (AMD EPYC).", "r²SCAN+rVV10 potentials and edges of a bulk crystal in our DFT code (4 atoms): 3 s on 16 vCPUs (AMD EPYC).", "HSE06 band edges of a bulk crystal in our DFT code (4 atoms): 4 s on 16 vCPUs (AMD EPYC).", "r²SCAN+rVV10 relaxation of a slab in our DFT code, 3 runs (35 to 227 atoms): 74 to 1,080 s each on 16 vCPUs (AMD EPYC, Intel Xeon).", "r²SCAN+rVV10 single point of a slab in our DFT code, 3 runs (35 to 227 atoms): 67 to 405 s each on 16 vCPUs (AMD EPYC, Intel Xeon)."]}